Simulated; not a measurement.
{"property": "nucleation of a metal on a surface: a small cluster, flat against heaped", "metal": "Ag", "atoms": 2, "substrate": "monolayer h-BN", "series": ["Ag clusters on monolayer h-BN, by the number of atoms", "Clusters of 2 atoms on monolayer h-BN, by the metal", "Clusters of 2 Ag atoms, by the substrate"], "slab": "It's one free-standing layer. Its cell has 50 atoms.", "method": "Plane-wave PAW DFT, with a dipole correction, a 2×2 k-mesh and 0.03 eV of Gaussian smearing, from which the energies are extrapolated to none. r²SCAN+rVV10 (cutoff 510 eV) chose the structures. PBEsol (510 eV) and rev-vdW-DF2 (510 eV) relaxed those again wherever they give a value, with no wider search. Each of these has its own lattice constant. HSE06+D3(BJ) (510 eV) gives single points on r²SCAN+rVV10's structures. In the DFT code each final energy had a search for lower electronic states with collinear spins, which doesn't try every magnetic order. There is no spin–orbit, zero-point or thermal term, and no vibrations were calculated. The free atom is in each method's lowest state, which needn't be the real atom's.", "search": "The learned potentials PET-MAD-S v1.6.0 and PET-OMat-S v1.0.0 (with D3) and a third one relaxed 350 random, grown and altered starts, and any that split or came within 4.3 Å of its periodic image was dropped. r²SCAN+rVV10 at 450 eV on a 1×1 k-mesh shifted off Γ began to relax 15 of their low structures, and went on with 8, of which 4 had the full settings. A potential also chose some of the relaxations' steps, but every structure here ends on DFT's own forces (at most 0.06 eV/Å, or 0.08 in the other relaxed methods).", "definitions": "A cluster is heaped if an atom sits on top of others, or stands over 1.2 Å above one and clearly further from the slab, so an upright one counts. Any other is called flat, and can be tilted, puckered or even three-dimensional. Either may be a saddle. One under which a bond of the slab has parted counts apart, as reacted. Reactions, alloying and defects weren't searched for. But for their difference, the energies are of the lower of flat and heaped, and a positive binding is a gain.", "known_errors": "This method missed our own marks against measurements. In r²SCAN+rVV10, dimers' binding on metals had a median error of 47% (0.09 eV; always guessing the measured median gives 34%), too strong in 6 of 14, with the right sign in 10 of 11 changes over 0.1 eV. Lone atoms' binding, nearly all on metals, had a median error of 26% (0.53 eV; always guessing the measured median gives 15%), too strong in 21 of 26, with the right sign in 48 of 62 changes over 0.1 eV. Whether the flat cluster of six is the lower gave the observed wetting in 50 of 59 pairs, and wrongly said 'wets' in 9 and 'does not wet' in 0, while guessing that metals alone are wetted gets 50. No nitride, silica or passivated face was among these. A search of twice the effort from another seed, on 25 random pairs of this sort, ended over 0.1 eV lower for 8 of 129 structures and as much higher for 1 (by at most 1.2 eV, or 11% of that one's binding against free atoms). It found 6 forms that the first hadn't, and missed 3. With a denser mesh (and a metal one layer thicker) or a wider sheet, the binding per atom of 12 clusters of four against free atoms moved by at most 0.09 eV (2%). Heaped less flat moved by at most 0.11 eV (10% of its mean size), but for one case whose new search missed the lowest heap, by 2.0 eV.", "energies_eV": {"heaped less flat, for the whole cluster (positive if flat is lower)": {"r²SCAN+rVV10": -0.13, "HSE06+D3(BJ)": -0.07}, "binding per atom, against lone adatoms": {"r²SCAN+rVV10": 0.89, "PBEsol": 1.06, "rev-vdW-DF2": 0.91, "HSE06+D3(BJ)": 0.81}, "binding of the last atom, against a lone adatom": {"r²SCAN+rVV10": 1.78, "PBEsol": 2.11, "rev-vdW-DF2": 1.83, "HSE06+D3(BJ)": 1.62}, "energy per atom over the bulk metal": {"r²SCAN+rVV10": 1.99, "PBEsol": 1.9, "rev-vdW-DF2": 1.66}, "binding per atom, against free atoms": {"r²SCAN+rVV10": 1.19, "PBEsol": 1.18, "rev-vdW-DF2": 1.1, "HSE06+D3(BJ)": 1.04}}, "agreement_on_the_sign": {"heaped less flat, for the whole cluster (positive if flat is lower)": "all 2 methods agree", "binding per atom, against lone adatoms": "all 4 methods agree"}, "changes_of_form": ["In PBEsol the flat cluster became heaped.", "In rev-vdW-DF2 the flat cluster became heaped."], "structures_in_r²SCAN+rVV10": {"surface_cell_ang": [[12.5, 0.0], [6.25, 10.82]], "flat": {"shape": "a line", "raised_atoms": 0, "distances_between_neighbours_ang": [2.54], "each_atom's_nearest_in_the_slab_ang": ["N 3.38", "B 2.79, N 2.83"], "heights_over_the_clean_slab's_highest_atom_but_H_ang": [3.23, 2.68], "largest_move_of_a_slab_atom_but_H_ang": 0.1, "bader_charge_e": 0.02, "atoms'_Hirshfeld_moments_muB": [0.0, 0.0], "moment_of_the_cell_muB": 0.0, "highest_filled_and_lowest_empty_level_on_the_mesh_from_the_vacuum_eV": [-5.04, -2.81], "binding_within_the_cluster_lifted_off_and_frozen_eV": 1.78, "binding_of_that_frozen_cluster_to_the_slab_eV": 0.46, "distance_to_its_periodic_image_ang": 10.4, "atoms_from_its_middle_ang": ["Ag -1.07 -0.62 0.27", "Ag 1.07 0.62 -0.27"], "nearest_slab_atoms_ang": ["B 0.62 0.36 -3.01", "N 1.88 1.08 -2.95", "N -0.63 1.08 -3.05", "N 0.63 -1.08 -3.05", "B 1.88 2.53 -2.94", "B 3.13 0.36 -2.94", "N -1.87 -1.08 -2.98"]}, "heaped": {"shape": "a line", "raised_atoms": 1, "distances_between_neighbours_ang": [2.52], "each_atom's_nearest_in_the_slab_ang": ["N 4.96", "N 2.44"], "heights_over_the_clean_slab's_highest_atom_but_H_ang": [4.99, 2.47], "largest_move_of_a_slab_atom_but_H_ang": 0.04, "bader_charge_e": -0.04, "atoms'_Hirshfeld_moments_muB": [0.0, 0.0], "moment_of_the_cell_muB": 0.0, "highest_filled_and_lowest_empty_level_on_the_mesh_from_the_vacuum_eV": [-4.95, -2.17], "binding_within_the_cluster_lifted_off_and_frozen_eV": 1.78, "binding_of_that_frozen_cluster_to_the_slab_eV": 0.59, "distance_to_its_periodic_image_ang": 12.5, "atoms_from_its_middle_ang": ["Ag 0.01 0.01 1.26", "Ag -0.01 -0.01 -1.26"], "nearest_slab_atoms_ang": ["N -0.01 -0.02 -3.70", "B -0.01 1.44 -3.72", "B 1.25 -0.75 -3.72", "B -1.27 -0.75 -3.72"]}}, "states_in_HSE06+D3(BJ)": {"flat": {"moment_of_the_cell_muB": 0.0, "highest_filled_and_lowest_empty_level_on_the_mesh_from_the_vacuum_eV": [-5.13, -2.53]}, "heaped": {"moment_of_the_cell_muB": 0.0, "highest_filled_and_lowest_empty_level_on_the_mesh_from_the_vacuum_eV": [-5.06, -1.97]}, "clean slab": {"band_edges_from_the_vacuum_on_a_3x3_mesh_through_Gamma_eV": [-6.57, -0.9]}, "D3's_part_of_heaped_less_flat_which_can_jump_with_coordination_eV": 0.14}, "lone_adatom": {"binding_against_the_free_atom_eV": {"r²SCAN+rVV10": 0.29, "PBEsol": 0.13, "rev-vdW-DF2": 0.19, "HSE06+D3(BJ)": 0.23}, "in_r²SCAN+rVV10": {"each_atom's_nearest_in_the_slab_ang": ["N 2.71, B 2.98, B 3.06"], "heights_over_the_clean_slab's_highest_atom_but_H_ang": [2.68], "largest_move_of_a_slab_atom_but_H_ang": 0.02, "bader_charge_e": 0.0, "atoms'_Hirshfeld_moments_muB": [0.8], "moment_of_the_cell_muB": 1.0, "highest_filled_and_lowest_empty_level_on_the_mesh_from_the_vacuum_eV": [-4.57, -3.28]}}, "free_atom's_unpaired_electrons": {"r²SCAN+rVV10": 1.0, "PBEsol": 1.0, "rev-vdW-DF2": 1.0, "HSE06+D3(BJ)": 1.0}, "bulk_metal_cohesive_energy_eV": {"r²SCAN+rVV10": 3.17, "PBEsol": 3.09, "rev-vdW-DF2": 2.77}, "clean_slab_in_r²SCAN+rVV10": {"band_edges_from_the_vacuum_on_a_3x3_mesh_through_Gamma_eV": [-6.04, -0.84]}, "run_times": ["relaxations with a learned potential, and not DFT, 6 runs (51 to 52 atoms): 1 to 10 s each on one shared H100.", "search for a cluster's structures on the learned potential PET-MAD-S v1.6.0, 2 runs (51 to 52 atoms): 67 to 145 s each on 8 vCPUs (AMD EPYC, Intel Xeon).", "search for a cluster's structures on the learned potential PET-OMat-S v1.0.0, 2 runs (51 to 52 atoms): 61 to 217 s each on 8 vCPUs (AMD EPYC).", "r²SCAN+rVV10 points of a first look at a cluster, in the DFT code, 9 runs (51 to 52 atoms): 27 to 110 s each on 8 vCPUs (AMD EPYC, AMD EPYC 9755, Intel Xeon).", "r²SCAN+rVV10 points of a first look at a cluster (first steps chosen on PET-MAD-S v1.6.0, corrected to them), in the DFT code, 5 runs (51 to 52 atoms): 55 to 97 s each on 8 vCPUs (AMD EPYC, AMD EPYC 9755, Intel Xeon).", "r²SCAN+rVV10 points of a first look at a cluster (first steps chosen on PET-OMat-S v1.0.0, corrected to them), in the DFT code, 9 runs (51 to 52 atoms): 35 to 95 s each on 8 vCPUs (AMD EPYC, AMD EPYC 9755, Intel Xeon).", "r²SCAN+rVV10 points that relax a cluster (first steps chosen on PET-OMat-S v1.0.0, corrected to them), in the DFT code, 3 runs (52 atoms): 29 to 49 s each on 8 vCPUs (AMD EPYC 9755).", "r²SCAN+rVV10 points that relax a cluster (first steps chosen on PET-MAD-S v1.6.0, corrected to them), in the DFT code (52 atoms): 54 s on 8 vCPUs (AMD EPYC 9755).", "r²SCAN+rVV10 points that relax a cluster, with the search for lower states, in the DFT code, 4 runs (51 to 52 atoms): 72 to 149 s each on 16 vCPUs (AMD EPYC, Intel Xeon).", "r²SCAN+rVV10 points that relax a cluster, with the search for lower states (first steps chosen on PET-OMat-S v1.0.0, corrected to them), in the DFT code (52 atoms): 437 s on 16 vCPUs (AMD EPYC 9755).", "r²SCAN+rVV10 points that relax a cluster, with the search for lower states (first steps chosen on PET-MAD-S v1.6.0, corrected to them), in the DFT code (52 atoms): 68 s on 16 vCPUs (AMD EPYC).", "PBEsol points that relax a cluster, with the search for lower states, in the DFT code, 3 runs (51 to 52 atoms): 44 to 122 s each on 16 vCPUs (AMD EPYC, Intel Xeon).", "rev-vdW-DF2 points that relax a cluster, with the search for lower states, in the DFT code, 3 runs (51 to 52 atoms): 147 to 177 s each on 16 vCPUs (Intel Xeon).", "HSE06+D3(BJ) single point of a cluster on its slab, with the search for lower states, in the DFT code, 3 runs (51 to 52 atoms): 337 to 543 s each on 32 vCPUs (AMD EPYC 9755, Intel Xeon).", "r²SCAN+rVV10 single points of a cluster lifted off its slab, with the search for lower states, in the DFT code, 2 runs (2 atoms): 43 to 79 s each on 8 vCPUs (AMD EPYC 9755, Intel Xeon).", "r²SCAN+rVV10 scan of a sheet's lattice constant in the DFT code (2 atoms): 7 s on 8 vCPUs (AMD EPYC).", "r²SCAN+rVV10 relaxation of a clean slab (50 atoms): 45 s on 16 vCPUs (AMD EPYC).", "test of whether clusters break a slab's bonds, on the learned potential PET-MAD-S v1.6.0 (54 atoms): 101 s on 4 vCPUs (AMD EPYC).", "test of whether clusters break a slab's bonds, on the learned potential PET-OMat-S v1.0.0 (54 atoms): 88 s on 4 vCPUs (AMD EPYC).", "drawing of a cluster's random starts, 14 runs (51 to 56 atoms): 2 to 4 s each on 4 vCPUs (AMD EPYC, Intel Xeon).", "r²SCAN+rVV10 points that relax a cluster, in the DFT code, 3 runs (51 atoms): 35 to 40 s each on 8 vCPUs (AMD EPYC).", "PBEsol scan of a sheet's lattice constant in the DFT code (2 atoms): 7 s on 8 vCPUs (AMD EPYC).", "PBEsol relaxation of a clean slab, 2 runs (50 atoms): 6 to 28 s each on 16 vCPUs (AMD EPYC).", "rev-vdW-DF2 scan of a sheet's lattice constant in the DFT code (2 atoms): 8 s on 8 vCPUs (AMD EPYC).", "rev-vdW-DF2 relaxation of a clean slab, 2 runs (50 atoms): 8 to 46 s each on 16 vCPUs (AMD EPYC).", "r²SCAN+rVV10 single point of a clean slab, with the search for lower states, in the DFT code (50 atoms): 43 s on 16 vCPUs (AMD EPYC).", "r²SCAN+rVV10 states of a free atom in the DFT code (1 atoms): 31 s on 8 vCPUs (AMD EPYC).", "r²SCAN+rVV10 relaxation of a bulk metal in the DFT code (1 atoms): 9 s on 8 vCPUs (AMD EPYC).", "r²SCAN+rVV10 single point of a clean slab, for its band edges, in the DFT code (50 atoms): 10 s on one H200.", "PBEsol single point of a clean slab, with the search for lower states, in the DFT code (50 atoms): 32 s on 16 vCPUs (AMD EPYC).", "PBEsol states of a free atom in the DFT code (1 atoms): 12 s on 8 vCPUs (AMD EPYC).", "PBEsol relaxation of a bulk metal in the DFT code (1 atoms): 8 s on 8 vCPUs (AMD EPYC).", "rev-vdW-DF2 single point of a clean slab, with the search for lower states, in the DFT code (50 atoms): 36 s on 16 vCPUs (AMD EPYC).", "rev-vdW-DF2 states of a free atom in the DFT code (1 atoms): 23 s on 8 vCPUs (AMD EPYC).", "rev-vdW-DF2 relaxation of a bulk metal in the DFT code (1 atoms): 9 s on 8 vCPUs (AMD EPYC).", "HSE06+D3(BJ) single point of a clean slab, with the search for lower states, in the DFT code (50 atoms): 21 s on one H100.", "HSE06+D3(BJ) states of a free atom in the DFT code (1 atoms): 24 s on 8 vCPUs (AMD EPYC).", "HSE06+D3(BJ) single point of a clean slab, for its band edges, in the DFT code (50 atoms): 11 s on one H200."]}